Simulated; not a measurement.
{"series": "The cleavage of diamond-cubic crystals on (1 1 0)", "what_changes": "the crystal", "about": "These values are gathered from the members' own records, and the series may have further members that aren't given here. A pair of members is compared in the methods that have both. The methods disagree on it if two put it in opposite orders, each by more than any stated margin, and it's otherwise too close to tell if one is within that margin. Signs are counted likewise. A percentage is null where the mean size is within the margin. Agreement between methods doesn't show that they're right.", "quantities": [{"quantity": "the lowest relaxed work of separation, in J/m²"}, {"quantity": "the rigid work of separation, in J/m²"}, {"quantity": "the peak of the rigid traction, in GPa", "methods_and_checks": ["The work of separation is the energy to part the crystal at a cut, per unit area, and so is the sum of the two new faces' energies. The rigid one moves the two sides apart with no atom relaxed, and the traction is its slope with the opening. r²SCAN relaxed a member in VASP 6.6.1 (a patched build), and any other functional is a single point on its structures, strained to its own lattice but for HSE06 and r²SCAN+rVV10. On the cases calculated so far, the main method missed its check against published measurements, most of them taken from abstracts or at second hand: Griffith's toughness was off by 31% (0.18 MPa√m) at the median of 37 measured planes of brittle crystals, and too low in 25, and the order was right in 92% of the pairs whose measurements differ by over 30%. The plane of lowest toughness was one that is seen to cleave most readily in 36 of 47 crystals."], "agreement": {"margin": 0.3, "all methods": {"on_each_pair's_order": {"agree": 3, "disagree": 0}}, "PBEsol against r2SCAN": {"on_each_pair's_order": {"agree": 3, "disagree": 0}, "mean_difference": -1.4, "mean_absolute_difference_as_percent_of_the_mean_size": 2.4}, "r2SCAN+rVV10 against r2SCAN": {"on_each_pair's_order": {"agree": 3, "disagree": 0}, "mean_difference": 0.7, "mean_absolute_difference_as_percent_of_the_mean_size": 1.2}}}, {"quantity": "Griffith's toughness at its least, in MPa√m"}]}